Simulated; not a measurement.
{"formula": "Zr10CuSn7", "space_group": "P-31m", "property": "orbital make-up of the electronic states", "method": {"name": "r²SCAN, with Löwdin's projections of the states", "program": "our DFT code", "known_error": "In our tests on 61 crystals, our DFT code and VASP agreed within 0.05 eV on a centre and 1 point on a share nine times in ten, but another choice of orbitals often changes a share by 10 to 60% of itself, and typically moves a centre by 0.1 eV, or by 0.3 for an early metal's d and 0.7 for a metal's p."}, "notes": ["Our DFT code projects the states on free atoms' orbitals, made orthogonal by Löwdin's method, and our own script averages over energy, so counts and shares are approximate.", "A shell's centre is the mean energy of the middle 80% of its filled states, over all its element's atoms, and its marks are the means around their 10% and 90% points. Its count includes its share of the bonds, so a formally empty shell has one too.", "Energies are from the Fermi level, and states are counted down to −12 eV, or −17 for Zr 4d, Sn 5s and Sn 5p. A shell may have gaps between its marks, so its centre is a mean and needn't be a level. Weight in a distant band can pull a mark far out, and the centre too.", "Densities of states are of both spins, and are converged to about 5%, except beside narrow peaks and in dips. Those at the Fermi level are averaged over about 0.1 eV, so beside a steep edge they take in its tail.", "The rest of the states lies in shells that aren't named, such as most elements' outer s, or in no orbital, as between the atoms. Most metals' empty p shells aren't projected on, so their neighbours' counts and shares take in part of that weight.", "These states are calculated without spin–orbit coupling, which would split Sn 5p."], "structure": {"cell": {"a": 8.728, "c": 5.919}, "sites": [["Zr", "2c", "1/3", "2/3", 0], ["Zr", "2d", "1/3", "2/3", 0.5], ["Zr", "6k", 0.2709, 0, 0.2381], ["Cu", "1a", 0, 0, 0], ["Sn", "1b", 0, 0, 0.5], ["Sn", "6k", 0.3863, 0, 0.746]], "relaxed_in": "r²SCAN", "starting_structure": "a guess, made by putting other elements into another crystal's structure, and relaxing or resizing it with learned potentials"}, "values": {"filled_shells": {"Zr 4d": {"electrons_per_atom": 3.2, "centre_eV": -1.65, "lower_mark_eV": -5.0, "upper_mark_eV": -0.3}, "Cu 3d": {"electrons_per_atom": 9.7, "centre_eV": -3.23, "lower_mark_eV": -3.7, "upper_mark_eV": -2.1}, "Sn 5s": {"electrons_per_atom": 1.3, "centre_eV": -7.75, "lower_mark_eV": -8.9, "upper_mark_eV": -5.1}, "Sn 5p": {"electrons_per_atom": 3.0, "centre_eV": -2.57, "lower_mark_eV": -4.8, "upper_mark_eV": -1.0}}, "states_at_the_fermi_level_per_eV_per_atom": 0.56, "mean_states_per_eV_per_atom_in_ranges_from_the_fermi_level": {"−1.5 to 0 eV": 0.84, "−0.3 to 0 eV": 0.64, "0 to 0.3 eV": 0.53, "0 to 1.5 eV": 0.47}, "shares_at_the_fermi_level_percent": {"Zr 4d": 83, "Sn 5p": 8, "Cu 3d": 1, "Sn 5s": 1, "the rest": 6}, "states_at_the_fermi_level_per_eV_per_atom_of_its_element": {"Zr 4d": 0.84, "Cu 3d": 0.14, "Sn 5s": 0.008, "Sn 5p": 0.12}}, "ground_state": {"method": "r²SCAN", "program": "our DFT code", "energy_above_hull_meV_per_atom": 0, "magnetic_order": "none"}, "notes_on_the_results": {"notes": ["Within 1.5 eV of the Fermi level the density of states, per eV and atom and averaged over about 0.1 eV, is highest (1.05) at −0.65 eV. It stays above half of that from −2.98 to +0.18 eV, which reaches beyond those 1.5 eV. Within 1.5 eV of the Fermi level it is lowest (0.37) at +0.65 eV."]}, "run_times": {"this_property": ["Our DFT code, r²SCAN single point with density of states (18 atoms, 150 k-points, 891-point k-mesh for the density of states): 1.9 min on 16 vCPUs (Intel Xeon)."]}}